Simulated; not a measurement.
{"material": "P-4m2 InGaSb₂(100) [zincblende (110)] on Fm-3m PbSe(100)", "family": "junctions of semiconductors and insulators", "design": {"substrate": "PbSe", "film": "InGaSb2", "fit": 1}, "method": "One abrupt interface between two stoichiometric slabs in vacuum, at 0 K, with the film strained to the substrate. Indices are on the axes of each space group's standard setting. Each crystal was relaxed beforehand in r²SCAN+rVV10 in VASP. The learned potential PET-MAD ranked its faces and endings, and with D3 chose the arrangement, and but for magnetic metals and some other magnets set the film's thinning and inner displacements and each slab's far face, which DFT holds as they are. r²SCAN+rVV10 in our DFT code (PAW, 480 eV, dipole correction) relaxed up to 6 Å on each side of the interface, and the same atoms of each slab alone, for up to three pairs of endings. The values are those of the pair with the highest work of separation less the cost of its two cuts, which is the potential's less what the bare slabs gain in DFT. Band edges are those of the unstrained bulk crystals in HSE06, plus any spin–orbit shift, lined up by the atoms' potentials in each slab's middle, and followed to the interface along any field there. The spin–orbit shifts of PbSe and InGaSb₂ are HSE06's own, on that build. They're how far the whole zone's edges move, against the mean potential, when the coupling is turned on.", "check_against_measurements": {"summary": "The valence offsets were compared with published measurements on 103 pairs, whatever face was measured, and the conduction offsets on 40, many of them derived from measured gaps. They were 0.91 and 0.93 eV off (root mean square). Half of the valence offsets were within 0.38 eV, but 19 missed by over 1 eV, and the worst by 3.9 eV. Sorted afterwards, those with a face that is said to be made neutral by a partly filled plane, or with a warning of a field, did no better than predicting no change, and those with a gap of over 6 eV were about 1.2 eV off. The work and the dipole are unchecked. About a fifth of the library was added after this comparison: most of its magnets, ordered alloys and semimetals, every crystal of over 24 atoms, and those with Pr, Nd or a noble gas.", "properties": {"valence offset": {"bar": "missed, with a mean error in a change of 0.92 eV, against a bar of 0.35 and 1.76 for predicting no change", "least_change_taken_as_resolved": "0.95 eV"}, "conduction offset": {"bar": "missed, with a mean error in a change of 0.70 eV, against a bar of 0.35 and 1.42 for predicting no change", "least_change_taken_as_resolved": "0.95 eV"}}}, "known_limit": "Our DFT code often warns that a k-mesh, which is shifted off Γ, lacks the crystal's symmetry. For 107 bulk crystals with that warning, the HSE06 gaps were within 0.1 eV of VASP's. Its effect on the slabs is untested.", "warnings": ["Under this face, InGaSb₂'s ordered cell has planes with unlike shares of In and Ga, where a random alloy's are alike. So its bare levels and the values belong to this ordering and ending, and needn't be the alloy's.", "InGaSb₂ is a small ordered cell, which stands for a crystal whose mixed atoms are usually disordered. Its gap and band edges may differ from a random one's by a few tenths of an eV.", "Nothing tests how far the two crystals would react in time, or whether this interface could be grown. Other faces, endings or oxygen contents can give very different values."], "caution": "Some of these results are doubtful; see the notes after them.", "substrate": {"formula": "PbSe", "space_group": "Fm-3m", "lattice_lengths_A": [6.145, 6.145, 6.145], "face": "(100)", "cells_in_the_ending": 1, "outer_planes_before_relaxing": "PbSe, PbSe at 3.1 Å", "on_the_relaxed_bare_face": "each element's outermost atom lies at a depth of 0.0 Å for Se and 0.0 Å for Pb", "hse06_gap_eV": 0.15, "r2scan_rvv10_gap_without_spin_orbit_coupling_eV": 0.57, "spin_orbit_coupling_included": true, "bare_ionisation_energy_eV": 4.46, "bare_electron_affinity_eV": 4.3}, "film": {"formula": "InGaSb2", "space_group": "P-4m2", "lattice_lengths_A": [4.445, 4.445, 6.388], "face": "(100)", "cells_in_the_ending": 1, "outer_planes_before_relaxing": "InSb, GaSb at 2.2 Å", "on_the_relaxed_bare_face": "each element's outermost atom lies at a depth of 0.0 Å for Sb, 0.8 Å for In and 2.4 Å for Ga", "note": "The lattice lengths are the unstrained crystal's, and the bare levels the strained film's.", "hse06_gap_eV": 0.08, "r2scan_rvv10_gap_without_spin_orbit_coupling_eV": 0.06, "spin_orbit_coupling_included": true, "bare_ionisation_energy_eV": 4.41, "bare_electron_affinity_eV": 4.33}, "fit": "2 cells of InGaSb₂(100) on 3 of PbSe(100), with [010] along [011], in 56.6 Å² and 88 atoms; the film is strained by +2.0% and −2.2% in the plane and −0.2% along its normal", "values": {"valence_offset_eV": null, "conduction_offset_eV": null, "work_of_separation_J_per_m2": 0.5, "shortest_distance_across_A": 2.77, "interface_dipole_eV": null, "alignment": null}, "standard_errors": {}, "definitions": {"valence_offset_eV": "The film's valence edge less the substrate's.", "conduction_offset_eV": "The film's conduction edge less the substrate's.", "work_of_separation_J_per_m2": "The energy to part the interface into two relaxed slabs, with the film still strained.", "shortest_distance_across_A": "The shortest distance between an atom of the substrate and one of the film.", "interface_dipole_eV": "How far joining raises the film's levels against the substrate's, from where a common vacuum level puts them."}, "search": ["the learned potential PET-MAD, with D3's dispersion, relaxed 32 placings of 2 pairs of endings, and has a work of separation of 0.49 J/m² for this one", "PbSe ends, before relaxing and in one cell of its face, in PbSe, PbSe at 3.1 Å", "InGaSb₂ ends, before relaxing and in one cell of its face, in InSb, GaSb at 2.2 Å", "InGaSb₂'s indices are on its ordered cell's axes, and its (100) is the (110) face of its parent zincblende"], "other_endings": null, "bonding": "shortest distance across 2.77 Å (In–Se, the film's atom first); contacts within 1.17 times their covalent radii and 0.7 Å of both atoms' shortest: In–Se 3.5 per nm² at 2.77–2.84 Å, Sb–Pb 3.5 per nm² at 3.04–3.10 Å", "structure": {"cell_A": [[4.345, 0.0, 0.0], [0.0, 13.036, 0.0], [0.0, 0.0, 60.48]], "symbols": "Pb Se Pb Se Pb Se Pb Se Pb Se Pb Se Pb Se Pb Se Pb Se Pb Se Pb Se Pb Se Pb Se Pb Se Pb Se Pb Se Pb Se Pb Se Pb Se Pb Se Pb Se Pb Se Pb Se Pb Se Ga Sb In Sb Ga Sb In Sb Ga Sb In Sb Ga Sb In Sb Ga Sb In Sb Ga Sb In Sb Ga Sb In Sb Ga Sb In Sb Ga Sb In Sb Ga Sb In Sb", "substrate_atoms": 48, "positions_from_the_learned_potential_A": [[2.17, 2.17, 7.93], [4.34, 13.03, 7.91], [4.34, 13.04, 10.8], [2.17, 2.17, 10.81], [2.17, 2.17, 14.01], [0.0, 0.0, 14.01], [0.0, 0.0, 17.09], [2.17, 2.17, 17.09], [2.17, 2.17, 20.16], [0.0, 0.0, 20.16], [0.0, 0.0, 23.23], [2.17, 2.17, 23.23], [2.17, 2.14, 26.31], [4.34, 12.99, 26.24], [4.34, 0.17, 29.36], [2.17, 2.12, 29.17], [2.17, 6.52, 7.93], [4.34, 4.34, 7.91], [4.34, 4.34, 10.8], [2.17, 6.51, 10.81], [2.17, 6.52, 14.01], [0.0, 4.35, 14.01], [0.0, 4.35, 17.09], [2.17, 6.52, 17.09], [2.17, 6.52, 20.16], [0.0, 4.35, 20.16], [0.0, 4.35, 23.23], [2.17, 6.52, 23.23], [2.17, 6.58, 26.35], [4.34, 4.36, 26.41], [4.34, 4.28, 29.3], [2.17, 6.32, 29.48], [2.17, 10.86, 7.93], [4.34, 8.68, 7.91], [4.34, 8.69, 10.8], [2.17, 10.86, 10.81], [2.17, 10.86, 14.01], [0.0, 8.69, 14.01], [0.0, 8.69, 17.09], [2.17, 10.86, 17.09], [2.17, 10.86, 20.16], [0.0, 8.69, 20.16], [0.0, 8.69, 23.23], [2.17, 10.86, 23.23], [2.17, 10.85, 26.23], [4.34, 8.7, 26.25], [4.34, 8.88, 29.71], [2.17, 10.89, 30.05], [4.33, 2.97, 51.7], [2.16, 4.19, 52.57], [2.17, 5.71, 50.16], [4.34, 0.98, 49.99], [4.33, 2.53, 47.84], [2.16, 4.07, 47.84], [2.16, 5.79, 45.62], [4.33, 1.04, 45.62], [4.33, 2.53, 43.4], [2.16, 4.07, 43.4], [2.16, 5.79, 41.19], [4.33, 1.04, 41.19], [4.33, 2.53, 38.97], [2.16, 4.07, 38.97], [2.17, 5.67, 36.65], [4.34, 1.09, 36.74], [4.34, 2.5, 34.44], [2.17, 4.05, 34.3], [2.17, 6.11, 32.29], [0.01, 0.9, 32.34], [4.33, 9.49, 51.7], [2.16, 10.71, 52.57], [2.17, 12.23, 50.16], [4.34, 7.49, 49.99], [4.33, 9.05, 47.84], [2.16, 10.59, 47.84], [2.16, 12.31, 45.62], [4.33, 7.55, 45.62], [4.33, 9.05, 43.4], [2.16, 10.59, 43.4], [2.16, 12.31, 41.19], [4.33, 7.55, 41.19], [4.33, 9.05, 38.97], [2.16, 10.59, 38.97], [2.16, 12.36, 36.78], [4.34, 7.44, 36.86], [4.34, 9.05, 34.8], [2.17, 10.52, 34.68], [2.18, 12.21, 32.47], [0.0, 7.78, 32.53]], "relaxed_positions_A": [[2.17, 2.17, 7.93], [4.34, 13.03, 7.91], [4.34, 13.04, 10.8], [2.17, 2.17, 10.81], [2.17, 2.17, 14.01], [0.0, 0.0, 14.01], [0.0, 0.0, 17.09], [2.17, 2.17, 17.09], [2.17, 2.17, 20.16], [0.0, 0.0, 20.16], [0.0, 0.0, 23.23], [2.17, 2.17, 23.23], [2.17, 2.15, 26.31], [4.34, 12.99, 26.24], [4.34, 0.15, 29.31], [2.17, 2.14, 29.18], [2.17, 6.52, 7.93], [4.34, 4.34, 7.91], [4.34, 4.34, 10.8], [2.17, 6.51, 10.81], [2.17, 6.52, 14.01], [0.0, 4.35, 14.01], [0.0, 4.35, 17.09], [2.17, 6.52, 17.09], [2.17, 6.52, 20.16], [0.0, 4.35, 20.16], [0.0, 4.35, 23.23], [2.17, 6.52, 23.23], [2.17, 6.57, 26.34], [4.34, 4.36, 26.39], [4.34, 4.29, 29.31], [2.17, 6.36, 29.49], [2.17, 10.86, 7.93], [4.34, 8.68, 7.91], [4.34, 8.69, 10.8], [2.17, 10.86, 10.81], [2.17, 10.86, 14.01], [0.0, 8.69, 14.01], [0.0, 8.69, 17.09], [2.17, 10.86, 17.09], [2.17, 10.86, 20.16], [0.0, 8.69, 20.16], [0.0, 8.69, 23.23], [2.17, 10.86, 23.23], [2.17, 10.85, 26.22], [4.34, 8.69, 26.26], [4.34, 8.87, 29.65], [2.17, 10.89, 29.99], [4.34, 2.97, 51.69], [2.17, 4.18, 52.57], [2.17, 5.7, 50.15], [4.34, 0.97, 49.98], [4.34, 2.53, 47.83], [2.17, 4.06, 47.83], [2.17, 5.78, 45.61], [4.34, 1.03, 45.61], [4.34, 2.53, 43.4], [2.17, 4.06, 43.4], [2.17, 5.78, 41.18], [4.34, 1.03, 41.18], [4.34, 2.53, 38.96], [2.17, 4.06, 38.96], [2.17, 5.67, 36.63], [4.34, 1.09, 36.74], [4.34, 2.48, 34.44], [2.17, 4.03, 34.28], [2.17, 6.12, 32.32], [-0.0, 0.92, 32.3], [4.34, 9.48, 51.69], [2.17, 10.7, 52.57], [2.17, 12.22, 50.15], [4.34, 7.49, 49.98], [4.34, 9.05, 47.83], [2.17, 10.58, 47.83], [2.17, 12.3, 45.61], [4.34, 7.55, 45.61], [4.34, 9.05, 43.4], [2.17, 10.58, 43.4], [2.17, 12.3, 41.18], [4.34, 7.55, 41.18], [4.34, 9.05, 38.96], [2.17, 10.58, 38.96], [2.17, 12.36, 36.76], [4.34, 7.43, 36.85], [4.34, 9.05, 34.8], [2.17, 10.53, 34.65], [2.17, 12.21, 32.44], [-0.0, 7.8, 32.51]], "largest_force_eV_per_A": 0.031}, "notes_on_the_results": {"warnings": ["Spin–orbit coupling may close or invert PbSe's gap, so its edges may be out by a few tenths of an eV.", "Spin–orbit coupling may close or invert InGaSb₂'s gap, so its edges may be out by a few tenths of an eV.", "The comparison with measurements had no search of the whole zone, and took every spin–orbit shift from r²SCAN, so it doesn't test how the edges of PbSe and InGaSb₂ are found here."], "why_null": "Values of valence_offset_eV, conduction_offset_eV, interface_dipole_eV, alignment and other_endings that aren't known to be sound are left out."}, "run_times": ["structure search with the learned potential PET-MAD and D3 (88 atoms): 135 s on 16 vCPUs (AMD EPYC).", "r²SCAN+rVV10 potentials and edges of a bulk crystal in our DFT code, 2 runs (2 to 4 atoms): 4 s each on 16 vCPUs (AMD EPYC).", "HSE06 band edges of a bulk crystal in our DFT code, 2 runs (2 to 4 atoms): 6 s each on 16 vCPUs (AMD EPYC).", "r²SCAN+rVV10 relaxation of a slab in our DFT code, 5 runs (40 to 88 atoms): 49 to 232 s each on 16 vCPUs (AMD EPYC, Intel Xeon).", "r²SCAN+rVV10 single point of a slab in our DFT code, 5 runs (40 to 88 atoms): 23 to 212 s each on 16 vCPUs (AMD EPYC, Intel Xeon).", "HSE06 band edges of PbSe, at listed points and over the zone, in our DFT code (2 atoms): 9 s on 16 vCPUs (Intel Xeon).", "HSE06 band edges of PbSe over the zone, without and with spin–orbit coupling, each started from r²SCAN, in our DFT code (2 atoms): 41 s on 16 vCPUs (Intel Xeon).", "HSE06 band edges of InGaSb₂, at listed points and over the zone, in our DFT code (4 atoms): 8 s on 16 vCPUs (AMD EPYC).", "HSE06 band edges of InGaSb₂ over the zone, without and with spin–orbit coupling, each started from r²SCAN, in our DFT code (4 atoms): 70 s on 16 vCPUs (Intel Xeon)."]}